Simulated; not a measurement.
{"material": "C2/c SrGeO₃(10-1) on P2₁/c NdCuS₂(001)", "family": "junctions of semiconductors and insulators", "design": {"substrate": "NdCuS2", "film": "SrGeO3", "fit": 1}, "method": "One abrupt interface between two stoichiometric slabs in vacuum, at 0 K, with the film strained to the substrate. Indices are on the axes of each space group's standard setting. Each crystal was relaxed beforehand in r²SCAN+rVV10 in VASP. The learned potential PET-MAD ranked its faces and endings, and with D3 chose the arrangement, and but for magnetic metals and some other magnets set the film's thinning and inner displacements and each slab's far face, which DFT holds as they are. r²SCAN+rVV10 in our DFT code (PAW, 480 eV, dipole correction) relaxed up to 6 Å on each side of the interface, and the same atoms of each slab alone, for up to three pairs of endings. The values are those of the pair with the highest work of separation less the cost of its two cuts, which is the potential's less what the bare slabs gain in DFT. Band edges are those of the unstrained bulk crystals in HSE06, plus any spin–orbit shift from r²SCAN in VASP, lined up by the atoms' potentials in each slab's middle, and followed to the interface along any field there.", "check_against_measurements": {"summary": "The valence offsets were compared with published measurements on 103 pairs, whatever face was measured, and the conduction offsets on 40, many of them derived from measured gaps. They were 0.91 and 0.93 eV off (root mean square). Half of the valence offsets were within 0.38 eV, but 19 missed by over 1 eV, and the worst by 3.9 eV. Sorted afterwards, those with a face that is said to be made neutral by a partly filled plane, or with a warning of a field, did no better than predicting no change, and those with a gap of over 6 eV were about 1.2 eV off. The work and the dipole are unchecked. About a fifth of the library was added after this comparison: most of its magnets, ordered alloys and semimetals, every crystal of over 24 atoms, and those with Pr, Nd or a noble gas.", "properties": {"valence offset": {"bar": "missed, with a mean error in a change of 0.92 eV, against a bar of 0.35 and 1.76 for predicting no change", "least_change_taken_as_resolved": "0.95 eV"}, "conduction offset": {"bar": "missed, with a mean error in a change of 0.70 eV, against a bar of 0.35 and 1.42 for predicting no change", "least_change_taken_as_resolved": "0.95 eV"}}}, "warnings": ["The 4f electrons of Nd are held in the core, as for a trivalent atom, by pslibrary's PAW files with an added f projector that was set by agreement with VASP.", "In real NdCuS₂, 4f levels can lie inside this gap, which may then be narrower, and neither code has them.", "Only those faces of SrGeO₃ that have small cells were tried, so it may have one of lower energy.", "Nothing tests how far the two crystals would react in time, or whether this interface could be grown. Other faces, endings or oxygen contents can give very different values."], "caution": "Some of these results are doubtful; see the notes after them.", "substrate": {"formula": "NdCuS2", "space_group": "P2_1/c", "lattice_lengths_A": [6.496, 7.172, 6.826], "face": "(001)", "cells_in_the_ending": 1, "outer_planes_before_relaxing": "S, Cu at 0.4 Å, NdS at 1.4 Å, NdS at 1.9 Å (the cut goes through a plane of S₂, and leaves it partly filled, with S)", "on_the_relaxed_bare_face": "each element's outermost atom lies at a depth of 0.0 Å for S, 1.3 Å for Nd and 1.3 Å for Cu", "hse06_gap_eV": 2.07, "r2scan_rvv10_gap_without_spin_orbit_coupling_eV": 1.39, "spin_orbit_coupling_included": true, "bare_ionisation_energy_eV": 5.77, "bare_electron_affinity_eV": 3.7}, "film": {"formula": "SrGeO3", "space_group": "C2/c", "lattice_lengths_A": [12.496, 7.228, 11.258], "face": "(10-1)", "cells_in_the_ending": 1, "outer_planes_before_relaxing": "O₂, Sr₂Ge₂ at 1.3 Å, O₄ at 1.7 Å, O₂ at 1.9 Å", "on_the_relaxed_bare_face": "each element's outermost atom lies at a depth of 0.0 Å for O, 1.1 Å for Sr and 1.3 Å for Ge", "note": "The lattice lengths are the unstrained crystal's, and the bare levels the strained film's.", "hse06_gap_eV": 5.27, "r2scan_rvv10_gap_without_spin_orbit_coupling_eV": 4.02, "spin_orbit_coupling_included": true, "bare_ionisation_energy_eV": 8.09, "bare_electron_affinity_eV": 2.82}, "fit": "1 cell of SrGeO₃(10-1) on 2 of NdCuS₂(001), with [010] along [010], in 93.2 Å² and 232 atoms; the film is strained by −0.8% and −3.5% in the plane and +1.6% along its normal", "values": {"valence_offset_eV": -3.12, "conduction_offset_eV": 0.08, "work_of_separation_J_per_m2": 0.98, "shortest_distance_across_A": 2.33, "interface_dipole_eV": -0.8, "alignment": "between types I and II, as the two conduction edges are nearly level"}, "standard_errors": {}, "definitions": {"valence_offset_eV": "The film's valence edge less the substrate's.", "conduction_offset_eV": "The film's conduction edge less the substrate's.", "work_of_separation_J_per_m2": "The energy to part the interface into two relaxed slabs, with the film still strained.", "shortest_distance_across_A": "The shortest distance between an atom of the substrate and one of the film.", "interface_dipole_eV": "How far joining raises the film's levels against the substrate's, from where a common vacuum level puts them."}, "search": ["the learned potential PET-MAD, with D3's dispersion, relaxed 32 placings, and has a work of separation of 1.07 J/m² for this one", "NdCuS₂ ends, before relaxing and in one cell of its face, in S, Cu at 0.4 Å, NdS at 1.4 Å, NdS at 1.9 Å (the cut goes through a plane of S₂, and leaves it partly filled, with S)", "SrGeO₃ ends, before relaxing and in one cell of its face, in O₂, Sr₂Ge₂ at 1.3 Å, O₄ at 1.7 Å, O₂ at 1.9 Å", "the potential has no spin, and was given La in place of Nd"], "other_endings": [], "bonding": "shortest distance across 2.33 Å (O–Nd, the film's atom first); contacts within 1.17 times their covalent radii and 0.7 Å of both atoms' shortest: O–Nd 4.3 per nm² at 2.33–2.62 Å, Sr–S 6.4 per nm² at 2.96–3.48 Å, Sr–Cu 2.1 per nm² at 3.30–3.40 Å", "structure": {"cell_A": [[0.0, 7.172, 0.0], [-12.991, 0.0, 0.0], [0.0, 0.0, 57.6]], "symbols": "S Cu Nd S S Nd Cu S S Cu Nd S S Nd Cu S S Cu Nd S S Nd Cu S S Cu Nd S S Nd Cu S S Cu Nd S S Nd Cu S S Cu Nd S S Nd Cu S S Cu Nd S S Nd Cu S S Cu Nd S S Nd Cu S S Cu Nd S S Nd Cu S S Cu Nd S S Nd Cu S S Cu Nd S S Nd Cu S S Cu Nd S S Nd Cu S S Cu Nd S S Nd Cu S S Cu Nd S S Nd Cu S O O Sr Sr Ge Ge O O O O O O Sr Sr Ge Ge O O O O O O O O Ge Ge Sr Sr O O O O Sr Sr Ge Ge O O O O O O Sr Sr Ge Ge O O O O O O O O Ge Ge Sr Sr O O O O Sr Sr Ge Ge O O O O O O Sr Sr Ge Ge O O O O O O O O Ge Ge Sr Sr O O O O Sr Sr Ge Ge O O O O O O Sr Sr Ge Ge O O O O O O O O Ge Ge Sr Sr O O", "substrate_atoms": 112, "positions_from_the_learned_potential_A": [[-3.89, 5.08, 6.6], [-5.52, 4.68, 8.15], [-4.56, 0.26, 7.94], [-0.68, 6.42, 8.22], [-6.24, 2.6, 8.38], [-2.19, 4.09, 8.59], [-0.87, 1.14, 9.72], [-3.09, 1.67, 9.88], [-4.25, 5.56, 10.04], [-6.51, 6.02, 10.44], [-5.11, 3.18, 11.37], [-1.22, 4.41, 11.6], [-0.13, 0.83, 11.95], [-2.72, 6.82, 12.1], [-1.36, 2.46, 13.07], [-3.59, 1.97, 13.46], [-4.71, 5.2, 13.48], [-0.43, 4.71, 13.87], [-5.58, 0.37, 14.81], [-1.68, 6.35, 14.98], [-0.59, 2.76, 15.34], [-3.19, 3.96, 15.51], [-1.83, 1.12, 16.45], [-4.06, 1.62, 16.84], [-5.18, 5.56, 16.86], [-0.9, 6.05, 17.25], [-6.05, 3.22, 18.19], [-2.15, 4.41, 18.36], [-1.06, 0.83, 18.72], [-3.66, 6.8, 18.89], [-2.3, 2.46, 19.84], [-4.53, 1.97, 20.22], [-5.65, 5.2, 20.24], [-1.37, 4.71, 20.63], [-0.02, 0.37, 21.57], [-2.62, 6.35, 21.74], [-1.53, 2.76, 22.1], [-4.13, 3.96, 22.28], [-2.77, 1.12, 23.22], [-5.0, 1.62, 23.6], [-6.12, 5.56, 23.62], [-1.84, 6.05, 24.01], [-0.45, 3.27, 25.09], [-3.05, 4.42, 25.17], [-1.96, 0.84, 25.48], [-4.58, 6.8, 25.7], [-3.2, 2.42, 26.68], [-5.49, 1.91, 27.14], [-0.06, 5.29, 27.38], [-2.31, 4.73, 27.4], [-1.03, 0.54, 28.63], [-3.63, 6.18, 28.65], [-2.58, 2.9, 28.88], [-5.37, 3.89, 29.24], [-4.12, 1.17, 28.93], [-5.52, 1.5, 30.76], [-10.39, 5.08, 6.6], [-12.02, 4.68, 8.15], [-11.06, 0.26, 7.94], [-7.17, 6.42, 8.22], [-12.74, 2.6, 8.38], [-8.69, 4.09, 8.59], [-7.37, 1.14, 9.72], [-9.59, 1.67, 9.88], [-10.75, 5.56, 10.04], [-0.01, 6.02, 10.44], [-11.61, 3.18, 11.37], [-7.72, 4.41, 11.6], [-6.62, 0.83, 11.95], [-9.22, 6.82, 12.1], [-7.86, 2.46, 13.07], [-10.08, 1.97, 13.46], [-11.2, 5.2, 13.48], [-6.93, 4.71, 13.87], [-12.07, 0.37, 14.81], [-8.18, 6.35, 14.98], [-7.08, 2.76, 15.34], [-9.68, 3.96, 15.51], [-8.33, 1.12, 16.45], [-10.55, 1.62, 16.84], [-11.67, 5.56, 16.86], [-7.4, 6.05, 17.25], [-12.54, 3.22, 18.19], [-8.65, 4.41, 18.36], [-7.55, 0.83, 18.72], [-10.15, 6.8, 18.89], [-8.8, 2.46, 19.84], [-11.02, 1.97, 20.22], [-12.14, 5.2, 20.24], [-7.87, 4.71, 20.63], [-6.52, 0.37, 21.57], [-9.12, 6.35, 21.74], [-8.02, 2.76, 22.1], [-10.62, 3.96, 22.28], [-9.27, 1.12, 23.22], [-11.49, 1.62, 23.6], [-12.61, 5.56, 23.62], [-8.34, 6.05, 24.01], [-6.97, 3.2, 25.01], [-9.58, 4.41, 25.12], [-8.45, 0.79, 25.39], [-11.1, 6.81, 25.71], [-9.63, 2.42, 26.55], [-11.85, 2.01, 27.08], [-6.54, 5.27, 27.08], [-8.71, 4.71, 27.26], [-7.23, 0.21, 28.88], [-9.81, 6.33, 28.45], [-8.63, 2.76, 28.68], [-11.13, 4.01, 29.21], [-10.43, 1.24, 28.81], [-12.03, 1.72, 30.38], [-0.3, 4.02, 51.0], [-6.78, 1.95, 51.0], [-5.02, 3.09, 49.85], [-11.52, 2.88, 49.86], [-1.32, 4.48, 49.74], [-7.81, 1.5, 49.75], [-7.9, 6.9, 49.42], [-1.4, 6.25, 49.42], [-12.1, 0.77, 49.12], [-5.61, 5.2, 49.13], [-2.94, 4.07, 49.36], [-9.44, 1.9, 49.38], [-10.14, 6.67, 48.23], [-3.65, 6.47, 48.23], [-6.92, 5.91, 48.32], [-0.42, 0.06, 48.32], [-7.0, 2.25, 48.26], [-0.51, 3.72, 48.27], [-4.36, 1.85, 47.67], [-10.86, 4.12, 47.67], [-8.12, 5.23, 47.31], [-1.62, 0.75, 47.31], [-12.51, 6.21, 47.12], [-6.02, 6.93, 47.12], [-5.93, 1.54, 47.03], [-12.43, 4.43, 47.03], [-2.39, 2.92, 46.69], [-8.88, 3.05, 46.69], [-9.71, 0.54, 46.13], [-3.21, 5.43, 46.13], [-6.7, 1.9, 45.54], [-0.21, 4.06, 45.55], [-1.09, 6.6, 45.01], [-7.61, 6.55, 45.0], [-10.57, 0.86, 44.68], [-4.07, 5.14, 44.69], [-3.98, 3.35, 44.53], [-10.48, 2.64, 44.54], [-8.38, 4.32, 44.38], [-1.9, 1.6, 44.36], [-12.15, 0.55, 44.14], [-5.64, 5.51, 44.14], [-6.34, 2.99, 43.37], [-12.84, 2.99, 43.37], [-3.09, 2.3, 43.36], [-9.59, 3.68, 43.37], [-3.09, 5.87, 43.37], [-9.6, 0.11, 43.36], [-0.54, 5.43, 42.59], [-7.05, 0.47, 42.59], [-4.31, 1.66, 42.36], [-10.78, 4.38, 42.38], [-8.7, 2.63, 42.2], [-2.21, 3.33, 42.19], [-2.12, 5.12, 42.05], [-8.61, 0.84, 42.05], [-11.6, 6.56, 41.72], [-5.08, 6.61, 41.72], [-5.95, 4.08, 41.18], [-12.44, 1.85, 41.2], [-2.96, 5.48, 40.6], [-9.46, 0.55, 40.58], [-10.3, 3.01, 40.06], [-3.83, 2.96, 40.05], [-6.79, 4.44, 39.73], [-0.3, 1.55, 39.74], [-0.2, 6.94, 39.58], [-6.7, 6.23, 39.59], [-4.6, 0.74, 39.43], [-11.12, 5.19, 39.41], [-8.37, 4.14, 39.19], [-1.86, 1.93, 39.19], [-2.57, 6.58, 38.42], [-9.06, 6.58, 38.42], [-12.31, 5.89, 38.41], [-5.82, 0.09, 38.42], [-12.31, 2.29, 38.42], [-5.82, 3.69, 38.41], [-9.75, 1.84, 37.64], [-3.27, 4.05, 37.64], [-0.53, 5.24, 37.41], [-7.01, 0.79, 37.43], [-4.93, 6.22, 37.25], [-11.42, 6.92, 37.24], [-11.34, 1.54, 37.1], [-4.84, 4.43, 37.1], [-7.82, 2.97, 36.77], [-1.3, 3.02, 36.77], [-2.16, 0.45, 36.2], [-8.63, 5.6, 36.07], [-12.17, 1.95, 35.67], [-5.69, 4.12, 35.63], [-6.54, 6.65, 35.23], [-0.03, 6.48, 35.16], [-2.99, 0.78, 34.74], [-9.38, 5.2, 34.58], [-9.33, 3.41, 34.6], [-2.92, 2.57, 34.63], [-0.87, 4.35, 34.28], [-7.28, 1.63, 34.52], [-4.58, 0.4, 34.17], [-10.99, 5.51, 34.11], [-11.71, 2.99, 33.51], [-5.27, 2.79, 33.6], [-8.44, 2.32, 33.48], [-2.13, 3.63, 33.38], [-8.3, 5.81, 33.22], [-2.06, 0.09, 33.4], [-6.97, 5.42, 30.55], [-12.49, 0.6, 33.13], [-9.68, 1.58, 32.63], [-3.51, 4.35, 32.63], [-1.29, 2.6, 32.2], [-7.43, 3.37, 32.41], [-8.16, 4.8, 31.68], [-0.92, 0.86, 32.2], [-3.76, 6.53, 31.75], [-10.67, 6.82, 31.98], [-9.83, 4.6, 31.21], [-1.49, 7.11, 30.85]], "relaxed_positions_A": [[-3.89, 5.08, 6.6], [-5.52, 4.68, 8.15], [-4.56, 0.26, 7.94], [-0.68, 6.42, 8.22], [-6.24, 2.6, 8.38], [-2.19, 4.09, 8.59], [-0.87, 1.14, 9.72], [-3.09, 1.67, 9.88], [-4.25, 5.56, 10.04], [-6.51, 6.02, 10.44], [-5.11, 3.18, 11.37], [-1.22, 4.41, 11.6], [-0.13, 0.83, 11.95], [-2.72, 6.82, 12.1], [-1.36, 2.46, 13.07], [-3.59, 1.97, 13.46], [-4.71, 5.2, 13.48], [-0.43, 4.71, 13.87], [-5.58, 0.37, 14.81], [-1.68, 6.35, 14.98], [-0.59, 2.76, 15.34], [-3.19, 3.96, 15.51], [-1.83, 1.12, 16.45], [-4.06, 1.62, 16.84], [-5.18, 5.56, 16.86], [-0.9, 6.05, 17.25], [-6.05, 3.22, 18.19], [-2.15, 4.41, 18.36], [-1.06, 0.83, 18.72], [-3.66, 6.8, 18.89], [-2.3, 2.46, 19.84], [-4.53, 1.97, 20.22], [-5.65, 5.2, 20.24], [-1.37, 4.71, 20.63], [-0.02, 0.37, 21.57], [-2.62, 6.35, 21.74], [-1.53, 2.76, 22.1], [-4.13, 3.96, 22.28], [-2.77, 1.12, 23.22], [-5.0, 1.62, 23.6], [-6.12, 5.56, 23.62], [-1.84, 6.05, 24.01], [-0.46, 3.26, 25.0], [-3.05, 4.41, 25.12], [-1.96, 0.84, 25.49], [-4.55, 6.78, 25.64], [-3.21, 2.42, 26.66], [-5.52, 1.9, 27.01], [-0.02, 5.31, 27.31], [-2.26, 4.7, 27.38], [-1.08, 0.57, 28.47], [-3.66, 6.16, 28.52], [-2.62, 2.91, 28.87], [-5.4, 3.85, 29.06], [-4.13, 1.15, 28.84], [-5.59, 1.48, 30.62], [-10.39, 5.08, 6.6], [-12.02, 4.68, 8.15], [-11.06, 0.26, 7.94], [-7.17, 6.42, 8.22], [-12.74, 2.6, 8.38], [-8.69, 4.09, 8.59], [-7.37, 1.14, 9.72], [-9.59, 1.67, 9.88], [-10.75, 5.56, 10.04], [-0.01, 6.02, 10.44], [-11.61, 3.18, 11.37], [-7.72, 4.41, 11.6], [-6.62, 0.83, 11.95], [-9.22, 6.82, 12.1], [-7.86, 2.46, 13.07], [-10.08, 1.97, 13.46], [-11.2, 5.2, 13.48], [-6.93, 4.71, 13.87], [-12.07, 0.37, 14.81], [-8.18, 6.35, 14.98], [-7.08, 2.76, 15.34], [-9.68, 3.96, 15.51], [-8.33, 1.12, 16.45], [-10.55, 1.62, 16.84], [-11.67, 5.56, 16.86], [-7.4, 6.05, 17.25], [-12.54, 3.22, 18.19], [-8.65, 4.41, 18.36], [-7.55, 0.83, 18.72], [-10.15, 6.8, 18.89], [-8.8, 2.46, 19.84], [-11.02, 1.97, 20.22], [-12.14, 5.2, 20.24], [-7.87, 4.71, 20.63], [-6.52, 0.37, 21.57], [-9.12, 6.35, 21.74], [-8.02, 2.76, 22.1], [-10.62, 3.96, 22.28], [-9.27, 1.12, 23.22], [-11.49, 1.62, 23.6], [-12.61, 5.56, 23.62], [-8.34, 6.05, 24.01], [-7.01, 3.18, 24.9], [-9.61, 4.41, 25.06], [-8.47, 0.78, 25.4], [-11.09, 6.81, 25.67], [-9.65, 2.44, 26.51], [-11.89, 2.01, 26.99], [-6.55, 5.24, 26.97], [-8.71, 4.68, 27.21], [-7.21, 0.18, 28.69], [-9.79, 6.31, 28.44], [-8.6, 2.73, 28.62], [-11.11, 3.97, 29.04], [-10.38, 1.21, 28.77], [-12.08, 1.74, 30.24], [-0.28, 4.01, 50.8], [-6.77, 1.94, 50.8], [-5.01, 3.08, 49.65], [-11.5, 2.88, 49.65], [-1.3, 4.47, 49.54], [-7.8, 1.49, 49.54], [-7.88, 6.9, 49.21], [-1.39, 6.24, 49.21], [-12.09, 0.77, 48.92], [-5.6, 5.19, 48.92], [-2.93, 4.06, 49.16], [-9.42, 1.9, 49.17], [-10.12, 6.67, 48.03], [-3.63, 6.47, 48.03], [-6.9, 5.91, 48.12], [-0.41, 0.05, 48.11], [-6.99, 2.24, 48.06], [-0.49, 3.71, 48.06], [-4.35, 1.85, 47.46], [-10.84, 4.11, 47.46], [-8.1, 5.22, 47.11], [-1.6, 0.74, 47.11], [-12.5, 6.2, 46.91], [-6.0, 6.92, 46.91], [-5.92, 1.53, 46.82], [-12.41, 4.42, 46.83], [-2.37, 2.92, 46.49], [-8.86, 3.04, 46.49], [-9.69, 0.53, 45.92], [-3.19, 5.43, 45.93], [-6.68, 1.9, 45.34], [-0.19, 4.06, 45.34], [-1.07, 6.59, 44.81], [-7.59, 6.54, 44.8], [-10.55, 0.85, 44.48], [-4.06, 5.13, 44.48], [-3.96, 3.35, 44.33], [-10.46, 2.64, 44.34], [-8.36, 4.32, 44.17], [-1.88, 1.6, 44.15], [-12.13, 0.54, 43.94], [-5.62, 5.51, 43.94], [-6.33, 2.98, 43.16], [-12.82, 2.99, 43.16], [-3.08, 2.3, 43.16], [-9.58, 3.67, 43.17], [-3.08, 5.87, 43.16], [-9.58, 0.1, 43.16], [-0.52, 5.42, 42.39], [-7.03, 0.46, 42.39], [-4.29, 1.65, 42.15], [-10.77, 4.37, 42.17], [-8.69, 2.62, 42.0], [-2.19, 3.33, 41.98], [-2.11, 5.12, 41.85], [-8.6, 0.83, 41.84], [-11.58, 6.55, 41.52], [-5.06, 6.6, 41.52], [-5.93, 4.07, 40.98], [-12.43, 1.84, 41.0], [-2.95, 5.48, 40.39], [-9.44, 0.54, 40.38], [-10.29, 3.0, 39.86], [-3.81, 2.96, 39.85], [-6.78, 4.44, 39.53], [-0.28, 1.55, 39.53], [-0.19, 6.93, 39.37], [-6.69, 6.22, 39.39], [-4.59, 0.73, 39.22], [-11.1, 5.18, 39.2], [-8.36, 4.13, 38.99], [-1.85, 1.92, 38.99], [-2.55, 6.57, 38.21], [-9.05, 6.57, 38.21], [-12.29, 5.88, 38.21], [-5.8, 0.08, 38.22], [-12.29, 2.28, 38.21], [-5.8, 3.69, 38.21], [-9.74, 1.84, 37.44], [-3.26, 4.05, 37.44], [-0.52, 5.24, 37.2], [-6.99, 0.79, 37.22], [-4.91, 6.21, 37.05], [-11.41, 6.91, 37.03], [-11.32, 1.53, 36.9], [-4.82, 4.42, 36.89], [-7.81, 2.96, 36.57], [-1.29, 3.01, 36.57], [-2.16, 0.44, 36.03], [-8.63, 5.61, 35.89], [-12.17, 1.95, 35.48], [-5.69, 4.11, 35.44], [-6.55, 6.62, 35.0], [-0.04, 6.48, 34.95], [-2.99, 0.77, 34.57], [-9.39, 5.19, 34.4], [-9.33, 3.4, 34.46], [-2.95, 2.56, 34.5], [-0.89, 4.34, 34.19], [-7.28, 1.62, 34.38], [-4.58, 0.39, 34.02], [-11.01, 5.49, 33.94], [-11.72, 2.98, 33.3], [-5.28, 2.76, 33.4], [-8.46, 2.29, 33.33], [-2.15, 3.63, 33.26], [-8.31, 5.78, 33.03], [-2.05, 0.11, 33.23], [-6.97, 5.38, 30.39], [-12.48, 0.57, 32.95], [-9.73, 1.52, 32.57], [-3.53, 4.37, 32.54], [-1.27, 2.61, 32.11], [-7.46, 3.33, 32.26], [-8.18, 4.75, 31.49], [-0.89, 0.88, 32.0], [-3.75, 6.52, 31.57], [-10.68, 6.8, 31.77], [-9.87, 4.53, 31.09], [-1.51, 7.13, 30.67]], "largest_force_eV_per_A": 0.051}, "notes_on_the_results": {"warnings": ["NdCuS₂'s bare levels, and so the dipole, are those of its partly filled plane, and may be far from a real surface's. So may the line-up, where the crystals hardly bond.", "In the slab of SrGeO₃, the elements' potentials have shifted from the bulk's by amounts that differ by 0.27 eV, and their mean places its edges.", "The joined cell has rearranged, moving an atom of Cu in NdCuS₂ by 1.2 Å and an atom of O in SrGeO₃ by 2.3 Å, and another search could end elsewhere."]}, "run_times": ["structure search with the learned potential PET-MAD and D3 (232 atoms): 820 s on 16 vCPUs (AMD EPYC).", "r²SCAN+rVV10 potentials and edges of a bulk crystal in our DFT code, 2 runs (16 to 30 atoms): 11 to 19 s each on 16 vCPUs (AMD EPYC, Intel Xeon).", "HSE06 band edges of a bulk crystal in our DFT code (16 atoms): 49 s on 16 vCPUs (Intel Xeon).", "HSE06 band edges of a bulk crystal in our DFT code (30 atoms): 25 s on 60 vCPUs (Intel Xeon).", "r²SCAN+rVV10 relaxation of a slab in our DFT code, 3 runs (112 to 232 atoms): 81 to 1,353 s each on 16 vCPUs (AMD EPYC).", "r²SCAN+rVV10 single point of a slab in our DFT code, 3 runs (112 to 232 atoms): 100 to 558 s each on 16 vCPUs (AMD EPYC)."]}